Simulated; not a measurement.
{"property": "cleavage with guests", "host": "Ru", "host_structure": "hcp", "plane": "(0 0 0 1)", "guest": "Se on Ru sites", "coverage": "3.95 per nm², which is 1 in 4 of the plane's own cells", "series": ["The cleavage of hcp Ru on (0 0 0 1), with guests on Ru sites, 1 in 4 cells", "The cleavage of hcp Ru on (0 0 0 1), with Se on Ru sites"], "definition": "The guests lie in an ordered sheet at the cut. The work of separation is the energy to part the crystal at a cut, per unit area, and so is the sum of the two new faces' energies. The rigid one moves the two sides apart with no atom relaxed, and the traction is its slope with the opening. The relaxed work's change for each guest is the guest's energy on the new face less that in the crystal, which is the segregation energy in Rice and Wang's theory of embrittlement. A negative one weakens the crystal. The number of guests is fixed, as in a fast fracture, and every cell is neutral. The relaxed work takes them from their lowest form in the crystal to their lowest on a face, and the rigid one parts the crystal as it has relaxed around them. The rigid values are those of one cut. The cut one layer further along, or one that leaves the guests on the other half, can be weaker. Other defects of the same atoms in the crystal, such as an interstitial guest beside a vacancy, weren't searched, and may be lower. The z axis is the plane's normal, so a slab's upper face is (0 0 0 1).", "method": "r²SCAN in VASP 6.6.1 (a patched build), on 32 sites that are 17.0 Å thick, in a cell of 5.41 × 5.41 Å at 60°, with about 12.5 Å of vacuum once they're apart. The learned potential PET-MAD ranked the plane's cuts, of which r²SCAN's lowest was taken, and searched the clean faces for a reconstruction in this cell. It then relaxed the guest from the faces' outermost Ru sites, and from each sort of Ru site in the crystal, in 22 relaxations. r²SCAN relaxed the lowest forms, and every value and structure here is DFT's. In the crystal the plane's lattice and the cell's lean were held, and its height relaxed on the coarser mesh, so the traction at no opening isn't quite zero. The guest was given no moment of its own in its relaxations. In the guest's relaxations, the host's own atoms were given moments only on a face whose clean form has some. Proposed forms in which a layer peels off, or a whole dense plane of a clean face slides onto other sites, were left out, since in a metastable crystal they begin another phase. The slab's middle, with 8 of its atoms, was held as in the crystal. The rest was relaxed on 25 k-points, and the energy is on 75 k-points, with Methfessel–Paxton smearing of 0.16 eV and, where its faces differ, a dipole correction. A relaxation had that only if the slab has a gap and its two vacuum levels differ by over 1 eV. The closed cell has the same points in the plane, and its cut was opened by lengthening its third vector, with fewer points along that as it opens, which can move the curve's tail by up to 3% of the work. All values are from plane waves to 600 eV and the PAW datasets Ru_sv_GW and Se_GW. Stresses were corrected for the basis's Pulay stress. Moments, parallel on each face, were tried on any d elements among the atoms that lose bonds. A magnetic state is given if it's over 4 meV lower, so where moments are just setting in, a traction can be too high by a few per cent of the peak. PBEsol, RPBE and r²SCAN+rVV10 repeated the key energies, and the traction at r²SCAN's peak, as single points on its structures, strained to their own lattices, but for r²SCAN+rVV10, which is on r²SCAN's. The other functionals had the starting moments of r²SCAN's magnetic states, and tried no others. Bader's charges are from critic2. Neighbours are listed out to 3.22 Å, or to 1.22 times the nearest one's distance if that is more, and gaps are those on the k-mesh. There is no spin–orbit coupling, zero-point motion or temperature.", "known_errors": "On the cases calculated so far, the main method missed its check against published measurements, most of them taken from abstracts or at second hand: against solutes' measured enthalpies of segregation to elements' surfaces, the sign was right in 63 of 69. The size was off by 85% (0.33 eV) at the median of 30, and typically 1.7 times the measured one, and the order was right in 87% of the pairs whose measurements differ by over 30%. In a few tests, a finer k-mesh, a thicker slab or single points in a second code, our DFT code, moved a guest's change in the relaxed work by about 0.01 eV, or under 1% of its cell's work. A harder search of 9 random cases moved none by over 0.01 eV. Those forms are included, but a face, or a guest on a site, may have a lower one too. The changes in the rigid work and the traction depend far more on the guest's form, and on how it lies to the cut: with N in AlN, two equally low forms give the first as 0.0 and −1.0 eV. ", "change_in_the_relaxed_work_eV_per_guest": {"r2SCAN": -2.99, "PBEsol": -2.67, "RPBE": -2.71, "r2SCAN+rVV10": -2.99}, "agreement_on_that_change": "The methods agree on the sign. They span 0.32 eV, or 11% of their mean size.", "change_in_the_relaxed_work_percent": {"r2SCAN": -33.0, "PBEsol": -27.9, "RPBE": -34.5, "r2SCAN+rVV10": -28.9}, "change_in_the_rigid_work_eV_per_guest": {"r2SCAN": -2.52, "PBEsol": -2.43, "RPBE": -2.31, "r2SCAN+rVV10": -2.58}, "change_in_the_peak_traction_percent": {"r2SCAN": -27.3, "PBEsol": -24.4, "RPBE": -27.3, "r2SCAN+rVV10": -26.1}, "agreement_on_the_traction's_change": "The methods agree on the sign. They span 2.9 percentage points, or 11% of their mean size.", "relaxed_work_of_separation_J_per_m2": {"with_guests": {"r2SCAN": 3.85, "PBEsol": 4.42, "RPBE": 3.19, "r2SCAN+rVV10": 4.64}, "clean": {"r2SCAN": 5.74, "PBEsol": 6.12, "RPBE": 4.87, "r2SCAN+rVV10": 6.53}}, "peak_traction_GPa": {"with_guests": {"r2SCAN": 28.8, "PBEsol": 31.8, "RPBE": 25.4, "r2SCAN+rVV10": 31.1}, "clean": {"r2SCAN": 39.6, "PBEsol": 42.1, "RPBE": 34.9, "r2SCAN+rVV10": 42.0}}, "cut": {"bonds_broken_in_the_cell": "12 Ru–Ru of 2.64 Å", "outermost_atoms": "4 Ru on both faces", "gap_between_its_atomic_planes_ang": 2.13}, "perfect_crystal_r2SCAN": {"space_group": "P6_3/mmc (194)", "conventional_cell_to_which_the_indices_refer": {"a_ang": 2.704, "c_ang": 4.26, "gamma": 120.0}, "atoms": [{"element": "Ru", "neighbours_ang": "6 Ru at 2.641, 6 Ru at 2.704", "bader_charge_e": 0.0}]}, "guest_in_the_crystal_r2SCAN": {"distance_from_the_cut's_middle_ang": 1.09, "neighbours_ang": "1 Ru at 2.472, 1 Ru at 2.490, 1 Ru at 2.557, 2 Ru at 2.572, 2 Ru at 2.681, 1 Ru at 2.904, 2 Ru at 2.917, 1 Ru at 2.937, 1 Ru at 2.949", "bader_charge_e": -0.18, "expansion_along_the_normal_on_the_coarser_mesh_ang": 0.04, "that_on_the_finer_mesh_estimated_from_its_remaining_stress_ang": 0.09, "starts_on_the_coarser_mesh": [{"start": "one of the search's", "energy_eV": 0.07, "distance_from_the_cut's_middle_ang": 1.09, "neighbours_ang": "6 Ru at 2.692, 6 Ru at 2.704"}, {"start": "one of the search's", "ended": "as the one given"}], "structure": {"cell_ang": [[5.408, 0.0, 0.0], [2.704, 4.684, 0.0], [0.0, 0.0, 17.079]], "atoms_ang": ["Ru -1.367 -0.827 1.174", "Ru -1.355 0.764 3.253", "Ru -1.352 -0.793 5.394", "Ru -1.353 0.764 7.516", "Ru -1.352 -0.793 9.638", "Ru -1.355 0.764 11.778", "Ru -1.367 -0.827 13.857", "Ru 0.006 1.545 1.181", "Ru -0.014 3.103 3.279", "Ru -0.003 1.541 5.397", "Ru -0.003 3.107 7.516", "Ru -0.003 1.541 9.634", "Ru -0.014 3.103 11.752", "Ru 0.006 1.545 13.851", "Ru -0.081 3.011 16.055", "Ru 1.347 -0.793 1.136", "Ru 1.353 0.758 3.272", "Ru 1.351 -0.796 5.383", "Ru 1.352 0.763 7.516", "Ru 1.351 -0.796 9.648", "Ru 1.353 0.758 11.759", "Ru 1.347 -0.793 13.895", "Ru 1.347 0.780 16.055", "Ru 2.700 1.573 1.158", "Ru 2.711 3.110 3.273", "Ru 2.708 1.542 5.394", "Ru 2.707 3.108 7.516", "Ru 2.708 1.542 9.637", "Ru 2.711 3.110 11.759", "Ru 2.700 1.573 13.873", "Ru 2.708 3.173 16.055", "Se -1.588 0.491 16.055"]}}, "guest_on_a_face_r2SCAN": {"face": "upper", "height_over_the_host's_outermost_atom_ang": 0.97, "neighbours_ang": "3 Ru at 2.490", "bader_charge_e": -0.35, "work_function_eV": {"upper_face": 4.82, "lower_face": 4.98}, "starts_on_the_coarser_mesh": [{"start": "one of the search's", "ended": "as the one given"}], "structure": {"cell_ang": [[5.408, 0.0, 0.0], [2.704, 4.684, 0.0], [0.0, 0.0, 27.4]], "atoms_ang": ["Ru -1.344 -0.784 6.336", "Ru -1.352 0.780 8.385", "Ru -1.350 -0.783 10.513", "Ru -1.352 0.780 12.641", "Ru -1.352 -0.781 14.771", "Ru -1.352 0.780 16.882", "Ru -1.393 -0.744 18.987", "Ru -0.002 1.569 6.336", "Ru -0.001 3.126 8.375", "Ru 0.000 1.564 10.513", "Ru 0.000 3.122 12.641", "Ru 0.000 1.561 14.771", "Ru -0.020 3.109 16.898", "Ru -0.012 1.507 18.987", "Ru -0.196 2.760 21.092", "Ru 1.352 -0.781 6.338", "Ru 1.349 0.777 8.375", "Ru 1.352 -0.781 10.524", "Ru 1.352 0.780 12.641", "Ru 1.352 -0.781 14.771", "Ru 1.373 0.769 16.898", "Ru 1.352 -0.781 19.071", "Ru 1.763 0.792 21.092", "Ru 2.698 1.555 6.336", "Ru 2.707 3.121 8.375", "Ru 2.701 1.560 10.513", "Ru 2.704 3.122 12.641", "Ru 2.704 1.561 14.771", "Ru 2.702 3.146 16.898", "Ru 2.756 1.578 18.987", "Ru 2.488 3.472 21.092", "Se -1.352 0.780 22.063"]}}, "clean_slab_r2SCAN": {"work_function_eV": 4.99, "largest_move_from_the_crystal's_sites_ang": 0.09}, "rigid_opening_with_guests_r2SCAN": {"columns": ["opening_ang", "energy_J_per_m2", "traction_GPa"], "rows": ["0 | 0.0 | -0.23", "0.25 | 0.364 | 24.3", "0.45 | 0.904 | 28.7", "0.5 | 1.048 | 28.8", "0.65 | 1.474 | 28.0", "0.9 | 2.131 | 24.5", "1.4 | 3.126 | 15.5", "2.2 | 3.92 | 5.77", "apart | 4.32 | –"]}, "rigid_opening_clean_r2SCAN": {"columns": ["opening_ang", "energy_J_per_m2", "traction_GPa"], "rows": ["0 | 0.0 | 0.15", "0.25 | 0.514 | 33.9", "0.45 | 1.261 | 39.5", "0.5 | 1.456 | 39.6", "0.65 | 2.04 | 38.6", "0.9 | 2.95 | 34.0", "1.4 | 4.334 | 21.6", "2.2 | 5.421 | 7.57", "apart | 5.916 | –"]}, "run_times": ["r²SCAN relaxation of the crystal, in VASP (2 atoms): 491 s on 16 vCPUs (AMD EPYC).", "a search of cuts and their faces on the learned potential PET-MAD (8 atoms): 147 s on 16 vCPUs (AMD EPYC).", "r²SCAN relaxation of a slab, in VASP (8 atoms): 353 s on 16 vCPUs (AMD EPYC).", "r²SCAN trial of moments, in VASP (8 atoms): 485 s on 16 vCPUs (AMD EPYC).", "r²SCAN relaxation of a slab, from a shake, in VASP (8 atoms): 817 s on 16 vCPUs (AMD EPYC).", "a search of faces in a wider cell on the learned potential PET-MAD (32 atoms): 318 s on 16 vCPUs (AMD EPYC).", "r²SCAN relaxation of a slab, in VASP, 2 runs (32 atoms): 569 to 2,116 s each on 32 vCPUs (AMD EPYC).", "r²SCAN trial of moments, in VASP (32 atoms): 3,075 s on 32 vCPUs (AMD EPYC).", "r²SCAN relaxation of a slab, from a shake, in VASP (32 atoms): 7,187 s on 32 vCPUs (AMD EPYC).", "a search of a guest's sites on the learned potential PET-MAD (32 atoms): 137 s on 16 vCPUs (AMD EPYC).", "r²SCAN single point of the closed cell, in VASP, 3 runs (32 atoms): 388 to 2,905 s each on 32 vCPUs (AMD EPYC, Intel Xeon).", "r²SCAN single point of a slab, in VASP, 4 runs (32 atoms): 1,122 to 13,270 s each on 32 vCPUs (AMD EPYC).", "r²SCAN single point of a partly opened cut, in VASP, 14 runs (32 atoms): 675 to 5,443 s each on 32 vCPUs (AMD EPYC, Intel Xeon).", "PBEsol relaxation of the crystal, in VASP (2 atoms): 73 s on 16 vCPUs (AMD EPYC).", "PBEsol single point of the closed cell, in VASP, 2 runs (32 atoms): 603 to 1,270 s each on 32 vCPUs (AMD EPYC, Intel Xeon).", "PBEsol single point of a slab, in VASP, 4 runs (32 atoms): 513 to 1,929 s each on 32 vCPUs (AMD EPYC).", "PBEsol single point of a partly opened cut, in VASP, 2 runs (32 atoms): 635 to 2,008 s each on 32 vCPUs (AMD EPYC).", "RPBE relaxation of the crystal, in VASP (2 atoms): 80 s on 16 vCPUs (AMD EPYC).", "RPBE single point of the closed cell, in VASP, 2 runs (32 atoms): 591 to 1,978 s each on 32 vCPUs (AMD EPYC).", "RPBE single point of a slab, in VASP, 4 runs (32 atoms): 513 to 1,293 s each on 32 vCPUs (AMD EPYC, Intel Xeon).", "RPBE single point of a partly opened cut, in VASP, 2 runs (32 atoms): 788 to 2,498 s each on 32 vCPUs (AMD EPYC).", "r²SCAN+rVV10 single point of the closed cell, in VASP, 2 runs (32 atoms): 766 to 2,638 s each on 32 vCPUs (AMD EPYC).", "r²SCAN+rVV10 single point of a slab, in VASP, 4 runs (32 atoms): 769 to 3,897 s each on 32 vCPUs (AMD EPYC, Intel Xeon).", "r²SCAN+rVV10 single point of a partly opened cut, in VASP, 2 runs (32 atoms): 1,291 to 2,502 s each on 32 vCPUs (Intel Xeon).", "r²SCAN relaxation of the crystal with its guest, in VASP, 2 runs (32 atoms): 1,681 to 8,034 s each on 32 vCPUs (AMD EPYC)."]}